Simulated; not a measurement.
{"formula": "BaMgB2O5", "space_group": "P2_1/c", "property": "effective masses", "method": {"name": "r²SCAN without spin–orbit coupling or phonons, as the bare bands' conductivity masses, averaged over each edge's carriers at 300 K", "program": "The DFT code and BoltzTraP2 26.3.1", "known_error": "We have no test on bands as narrow as its holes', whose masses depend strongly on the functional, and whose real carriers often hop as small polarons, while in our tests the electrons' masses of 12 semiconductors were 8% off HSE06's."}, "notes": ["A carrier's mass is the harmonic mean over directions.", "The distance to the next band is the least at one k-point, among the states within 0.1 eV of the edge.", "Coordinates of k are in the reciprocal axes of the conventional cell.", "The remaining notes are on the crystal's structure and ground state.", "The gap in r²SCAN is typically 20 to 30% too narrow, by our tests."], "values": {"electron_mass_mₑ": 0.54, "electron_masses_by_direction_mₑ": {"at 15° from the normal to the ab plane": 0.47, "at 15° from a": 0.49, "along b": 0.71}, "electron_density_of_states_mass_mₑ": 0.54, "effective_density_of_conduction_states_at_300_K_per_cm3": 9.8e+18, "conduction_bottom_at": "Γ", "distance_to_the_next_conduction_band_eV": 0.89, "hole_mass_mₑ": 10, "hole_masses_by_direction_mₑ": {"along b": 4.8, "at 4° from the normal to the ab plane": 16, "at 4° from a": 38}, "hole_density_of_states_mass_mₑ": 11, "effective_density_of_valence_states_at_300_K_per_cm3": 8.9e+20, "valence_top_at": "near k = (0.23, 0, −0.2)", "distance_to_the_next_valence_band_eV": 0.0}, "structure": {"cell": {"a": 6.956, "b": 5.404, "c": 12.137, "beta": 103.75}, "sites": [["Ba", "4e", 0.1749, 0.1073, 0.1834], ["Mg", "4e", 0.3535, 0.5916, 0.3963], ["B", "4e", 0.2087, 0.0914, 0.4393], ["B", "4e", 0.369, 0.6386, 0.1202], ["O", "4e", 0.1528, 0.1811, 0.8947], ["O", "4e", 0.1655, 0.6203, 0.8785], ["O", "4e", 0.3192, 0.08, 0.5535], ["O", "4e", 0.3624, 0.6214, 0.2301], ["O", "4e", 0.4146, 0.6513, 0.5697]], "relaxed_in": "r²SCAN", "starting_structure": "a guess, made by putting other elements into another crystal's structure, and relaxing or resizing it with learned potentials"}, "ground_state": {"method": "r²SCAN", "program": "dft", "energy_above_hull_meV_per_atom": 0, "magnetic_order": "none"}, "notes_on_the_results": {"notes": ["The valence band comes within 0.02 eV of its top at Γ too."]}, "run_times": {"this_property": ["r²SCAN single point with band energies, 5 runs (36 atoms, 24 k-points): from 14 s (bands at 40 k-points) to 61 s (bands at 320 k-points) on 16 vCPUs (AMD EPYC), summing to 3.6 min.", "r²SCAN single point with band energies (36 atoms, 24 k-points, bands at 1 k-point): 22 s on 4 vCPUs (AMD EPYC).", "BoltzTraP2, band interpolation and Boltzmann transport (36 atoms, 12 bands, 422 irreducible k-points): 6 s on 4 vCPUs (AMD EPYC).", "Together these used 59 vCPU-minutes."]}}